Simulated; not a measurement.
{"film": "amorphous In–Ga–Zn oxide (In:Ga:Zn = 1:2:1)", "defect": "an oxygen vacancy", "series": "Oxygen vacancies in amorphous In–Ga–Zn oxide (In:Ga:Zn = 1:2:1), from site to site", "method": "Plane-wave PAW DFT in our DFT code, at the one k-point (¼, ¼, ¼) and at the film's own fixed lattice. r²SCAN found the structures, with the middle of a smooth cutoff at 330 eV in the searches and then at 540 eV. HSE06, DD-PBE0 and HISS are single points at those structures, at 510 eV. DD-PBE0 has 1/ε∞ = 0.287 of exact exchange, by the film's calculated ε∞, and HISS is a double range-separated hybrid. An even number of electrons was relaxed without spin, and then tested for a lower magnetic state in r²SCAN, but in the hybrids only at saddles with a narrow gap. \"HSE06, relaxed\" is no single point, but has each structure converged again in HSE06. At each charge DFT relaxed starting structures about the site, and for a full shell that stayed there a learned potential proposed more. The lowest form at the site was taken, which needn't be the lowest in the cell. Where hops were searched, it then settled, step by step, into any lower minimum that it reaches with its electrons kept, either over less than 0.2 eV or, if that minimum is no hop away, by a way no higher than its lowest hop. Values are for the settled form unless they say otherwise. A vacancy lies at that O site of the perfect film which is left over when all O are matched to those by the least movement, so it can move while trapped electrons stay on some of the same metals. An ionised one often settles at another site, and its main level then includes that move. Annealing, which wasn't done, would let an ionised one find lower sites and the glass close up further about it, and so raise its levels. A hop moves an O or H by over 1.5 Å to another site, or changes what an H is bonded to. It keeps any trapped electrons at every minimum and saddle on its way, and in r²SCAN has a barrier back of at least 0.15 eV. Its barrier is r²SCAN's highest saddle over the start, with no zero-point energy or correction for images. Where it has several, those within 0.1 eV of that one were tested too, and some lower ones, as where its prefactor is large. Its rate adds the waiting time over any of them that lengthens the wait by a quarter or more in some method. An untested one may still be the slowest. A rate is along that one way, and counts no time in any minimum but the start. A hop's end may fall further. A single hop may be undone, so these aren't the activation energies of diffusion. Climbing-image nudged elastic bands (NEBs) ran towards the likeliest neighbouring minima. A saddle was sought at each hump, and any that converged was relaxed down both sides, until saddles, or NEBs with no hump, joined the two ends, or a few rounds had run. The lowest hops found are given, with each sort of end in turn. Rates are from harmonic transition-state theory with quantum modes and no thermal expansion, times Skodje and Truhlar's tunnelling factor for a parabolic barrier. A prefactor is one saddle's rate divided by exp(−barrier/kT), so it includes the zero-point energy, which the barrier leaves out. Every method's rate has r²SCAN's prefactor, in which any other mode within 15 cm⁻¹ of zero counts as 15. The modes are the whole cell's, at the lower cutoff. Structures and charges are r²SCAN's. In, Ga and Zn count as bonded to O within 2.65, 2.35 and 2.5 Å, and to H within 2.45, 2.2 and 2.25. A bond to O is broken or made if it passes that by 0.15 Å on both sides. Coordinates are in Å from the O, the vacant site, the H or the middle of two H.", "film's_making": "The film is modelled by 8 cubic, periodic and stoichiometric cells of 171 atoms, with no surface and no hydrogen of their own. A learned potential cooled each from a melt, at 10 K/ps from 1,900 to 700 K, at no pressure. r²SCAN relaxed the cells to zero pressure, though a cube keeps a shear stress of about 1 GPa, and aged them: it put a vacancy (neutral, and +2) or a proton at each O, or a hydride beside each metal atom, relaxed, undid that and relaxed again, and kept any form that was over 0.04 eV lower with no O–O or metal–metal bond. A wider search can still find lower ones. A sputtered or ALD film isn't made so, and its structure may differ.", "known_errors": "At 34 sites r²SCAN's search was repeated with twice the effort and another seed. Of their 50 lowest barriers, 37 stayed within 0.05 eV. The rest moved by a median of 24%, and three several-fold, mostly as the defect began in another form. At the full cutoff and with opposite finite differences, 12 hops' r²SCAN prefactors moved by 0.08 of a decade (root mean square; 20%), but the harmonic approximation itself wasn't tested. Converged again in cells eight times as large, in r²SCAN at the lower cutoff, 61 barriers moved by 0.10 eV (root mean square; 12% of their mean), and most where the defect rearranges the film widely. Nine more had saddles whose filled level lay over r²SCAN's conduction edge or within 0.3 eV of it, and at least four of those ionised. Even with their electrons kept at the defect, the nine fell by 25% on average (17% in HSE06 at those structures), and two by over 75%. At the same structures, 31 r²SCAN barriers differed in VASP by 0.05 eV (root mean square; 6%). Against the RPA at the same structures, 36 barriers of defects with H were on average 12% lower in r²SCAN, and 7 to 8% in HSE06 and DD-PBE0, while HISS's scattered by 12%. For 24 of bare vacancies, the root mean square difference was 5% in HSE06 and DD-PBE0, 10% in r²SCAN and 14% in HISS. ", "lab_check": "We found no measured barrier or rate that is known to be this defect's, so these values are unchecked. Models of films' anneals and transistors' drift that were built on like calculations have missed their tests against measurements.", "cell": {"atoms": "In18 Ga36 Zn18 O99", "side_Å": 12.81, "film's_density_g/cm³": 5.66}, "site": "cell 7, site 97 (InGa2), an O that was chosen at random, apart from its cell's others", "charges": [{"charge": "+2", "start": {"vacant_O_site_in_the_perfect_film": {"its_metals_(and_how_many_O_each_has)": "Ga at 1.85 Å (5 O), Ga at 1.86 Å (4 O), In at 2.22 Å (7 O)", "Bader_charge_e": -1.33, "electron's_potential_energy_over_the_mean_at_O_eV": 0.44}}, "search": "11 relaxations at neighbouring places, 26 NEBs and 22 saddles", "hops": [{"hop": "the vacancy moves", "saddles_on_the_way": 2, "at_the_highest": "a rearrangement on the way", "film's_change": {"furthest_move": "O by 2.91 Å", "move_over_0.5_Å": "10 O, 2 In and 3 Ga", "bonds_broken": "4 In–O, 8 Ga–O and 1 Zn–O", "bonds_made": "5 In–O, 5 Ga–O and 1 Zn–O"}, "saddle": {"its_unstable_mode_moves_most": "Ga", "moving_O's_metals": "Ga at 1.92 Å (4 O), Ga at 2.07 Å (5 O), In at 2.23 Å (5 O), Ga at 2.35 Å (4 O)", "atoms_within_3.5_Å_of_the_moving_O_xyz": "O 0.00 0.00 0.00; Ga 1.01 -0.95 -1.33; Ga -1.77 -0.93 -0.53; In 0.64 1.96 -0.85; Ga 1.11 0.49 2.00; O -0.73 -1.17 -2.15; O -0.57 0.02 2.56; O 1.88 1.67 0.85; O -1.19 -2.36 0.50; O 1.46 0.56 -2.27; Ga -1.97 0.96 1.78; O -3.02 -0.10 0.70; O -1.97 2.42 0.70; O -1.04 2.16 -2.13; Zn -0.78 -1.99 2.43; Zn -0.52 0.52 -3.22; O 1.53 -2.67 -1.22", "imaginary_wavenumber_cm⁻¹": 88}, "end": {"metals_about_the_emptied_site": "InGa2"}, "end_over_the_start_eV": {"r²SCAN": -0.42, "HSE06": -0.35, "DD-PBE0": -0.36, "HISS": -0.45, "HSE06, relaxed": -0.37}, "barrier_eV": {"r²SCAN": 0.72, "HSE06": 0.72, "DD-PBE0": 0.73, "HISS": 0.71, "HSE06, relaxed": 0.7}, "barrier's_range_across_methods": {"eV": 0.02, "percent_of_their_mean": 3}, "zero-point_change_eV": -0.01, "rates": {"100 °C": {"prefactor_THz": 6.9, "log10_of_the_rate_per_second": {"r²SCAN": 3.1, "HSE06": 3.1, "DD-PBE0": 3.0, "HISS": 3.2, "HSE06, relaxed": 3.4}, "range_in_decades": 0.3}, "250 °C": {"prefactor_THz": 7.0, "log10_of_the_rate_per_second": {"r²SCAN": 5.9, "HSE06": 5.9, "DD-PBE0": 5.9, "HISS": 6.0, "HSE06, relaxed": 6.1}, "range_in_decades": 0.2}, "400 °C": {"prefactor_THz": 7.1, "log10_of_the_rate_per_second": {"r²SCAN": 7.4, "HSE06": 7.4, "DD-PBE0": 7.4, "HISS": 7.5, "HSE06, relaxed": 7.6}, "range_in_decades": 0.2}}}, {"hop": "the vacancy moves", "saddles_on_the_way": 2, "film's_change": {"furthest_move": "O by 2.12 Å", "move_over_0.5_Å": "1 O, 1 In, 1 Ga and 1 Zn", "bonds_broken": "3 In–O, 2 Ga–O and 1 Zn–O", "bonds_made": "2 In–O, 1 Ga–O and 1 Zn–O"}, "saddle": {"its_unstable_mode_moves_most": "O", "moving_O's_metals": "Ga at 1.86 Å (4 O), Zn at 1.92 Å (4 O), Zn at 1.94 Å (4 O)", "atoms_within_3.5_Å_of_the_moving_O_xyz": "O 0.00 0.00 0.00; Ga -1.36 1.23 -0.32; Zn 0.70 -1.59 0.81; Zn 1.22 0.82 -1.26; O -0.15 2.29 -1.27; O -2.70 0.46 0.79; O 1.41 -2.40 -0.92; O -1.02 -2.68 0.76; Zn -2.60 -1.48 0.57; O 2.49 1.91 -0.30; O -2.77 1.01 -1.68; O 1.70 -0.15 -2.93; In -0.77 -3.02 -1.39; O 1.41 -1.84 2.55", "imaginary_wavenumber_cm⁻¹": 67}, "end": {"metals_about_the_emptied_site": "InGaZn"}, "end_over_the_start_eV": {"r²SCAN": 0.72, "HSE06": 0.89, "DD-PBE0": 0.94, "HISS": 1.07, "HSE06, relaxed": 0.89}, "barrier_eV": {"r²SCAN": 0.87, "HSE06": 1.08, "DD-PBE0": 1.16, "HISS": 1.37, "HSE06, relaxed": 1.09}, "barrier's_range_across_methods": {"eV": 0.49, "percent_of_their_mean": 44}, "zero-point_change_eV": -0.08, "other_saddles_that_slow_it": [{"over_r²SCAN's_highest_eV": {"r²SCAN": -0.04, "HSE06": -0.05, "DD-PBE0": -0.05, "HISS": -0.06}, "imaginary_wavenumber_cm⁻¹": 51, "zero-point_change_eV": -0.08, "prefactor_THz": {"100 °C": 180.0, "250 °C": 130.0, "400 °C": 110.0}}], "rates": {"100 °C": {"prefactor_THz": 270.0, "log10_of_the_rate_per_second": {"r²SCAN": 2.4, "HSE06": -0.3, "DD-PBE0": -1.3, "HISS": -4.1, "HSE06, relaxed": -0.4}, "range_in_decades": 6.6}, "250 °C": {"prefactor_THz": 190.0, "log10_of_the_rate_per_second": {"r²SCAN": 5.6, "HSE06": 3.7, "DD-PBE0": 3.0, "HISS": 1.0, "HSE06, relaxed": 3.6}, "range_in_decades": 4.7}, "400 °C": {"prefactor_THz": 170.0, "log10_of_the_rate_per_second": {"r²SCAN": 7.4, "HSE06": 5.9, "DD-PBE0": 5.4, "HISS": 3.8, "HSE06, relaxed": 5.9}, "range_in_decades": 3.6}}, "notes": ["Its rates count the other saddle given too, while the barrier and the prefactor beside them are those of r²SCAN's highest alone. A height over it is from single points at both saddles, as the search left them, with spin tested only at a narrow gap. Relaxed HSE06 takes HSE06's."]}, {"hop": "the vacancy moves", "saddles_on_the_way": 1, "at_the_highest": "a rearrangement on the way", "film's_change": {"furthest_move": "O by 1.51 Å", "move_over_0.5_Å": "4 O and 1 Ga", "bonds_broken": "2 In–O, 4 Ga–O and 1 Zn–O", "bonds_made": "3 In–O, 1 Ga–O and 1 Zn–O"}, "saddle": {"its_unstable_mode_moves_most": "Ga", "moving_O's_metals": "Ga at 2.05 Å (5 O), Zn at 2.14 Å (4 O), Ga at 2.30 Å (4 O), In at 2.35 Å (6 O), In at 2.58 Å (6 O)", "atoms_within_3.5_Å_of_the_moving_O_xyz": "O 0.00 0.00 0.00; Ga 0.80 -1.84 0.44; Zn -0.51 0.77 1.93; Ga -0.72 1.30 -1.76; In -2.11 -0.96 -0.38; In 2.16 0.26 -1.39; O -1.42 -0.27 -2.33; O -2.20 -0.35 1.73; O 1.03 1.89 -1.85; O 2.67 -1.05 0.19; O -1.10 -2.65 0.40; O 0.66 -2.15 2.24; O 1.23 -3.07 -0.89; O 1.47 -0.97 -2.96; O 2.16 1.49 2.23", "imaginary_wavenumber_cm⁻¹": 77}, "end": {"metals_about_the_emptied_site": "In2GaZn"}, "end_over_the_start_eV": {"r²SCAN": 1.04, "HSE06": 1.08, "DD-PBE0": 1.07, "HISS": 1.05, "HSE06, relaxed": 1.07}, "barrier_eV": {"r²SCAN": 1.27, "HSE06": 1.28, "DD-PBE0": 1.28, "HISS": 1.27, "HSE06, relaxed": 1.28}, "barrier's_range_across_methods": {"eV": 0.01, "percent_of_their_mean": 1}, "zero-point_change_eV": 0.0, "rates": {"100 °C": {"prefactor_THz": 6.7, "log10_of_the_rate_per_second": {"r²SCAN": -4.3, "HSE06": -4.4, "DD-PBE0": -4.5, "HISS": -4.4, "HSE06, relaxed": -4.5}, "range_in_decades": 0.2}, "250 °C": {"prefactor_THz": 7.1, "log10_of_the_rate_per_second": {"r²SCAN": 0.6, "HSE06": 0.5, "DD-PBE0": 0.5, "HISS": 0.6, "HSE06, relaxed": 0.5}, "range_in_decades": 0.1}, "400 °C": {"prefactor_THz": 7.3, "log10_of_the_rate_per_second": {"r²SCAN": 3.4, "HSE06": 3.3, "DD-PBE0": 3.3, "HISS": 3.3, "HSE06, relaxed": 3.3}, "range_in_decades": 0.1}}}]}, {"charge": "0", "start": {"vacant_O_site_in_the_perfect_film": {"its_metals_(and_how_many_O_each_has)": "Ga at 1.85 Å (5 O), Ga at 1.86 Å (4 O), In at 2.22 Å (7 O)", "Bader_charge_e": -1.33, "electron's_potential_energy_over_the_mean_at_O_eV": 0.44}, "trapped_electrons": {"of_the_highest_filled_level": "Ga with 4 O has 21% (and gains 0.67 e), Ga with 3 O has 17% (and gains 0.53 e)", "closest_of_those_metals": "Ga–Ga at 2.70 Å, against 3.33 in the perfect film"}}, "search": "12 relaxations at neighbouring places, 13 NEBs and 15 saddles", "ionising": "It can give electrons to the conduction band. In r²SCAN the lowest such way found has its top 0.38 eV over the start. That is only an upper bound, and has no rate, since the band lies well over its true edge at this k-point.", "hops": "None with a converged saddle and its electrons trapped all the way was found within about 3.5 eV, which doesn't show that there is none."}], "note_on_the_runs": "A run of rough relaxations has up to four, with the time of all and the steps of the longest.", "run_times": ["rough r²SCAN relaxations of a search, in our DFT code, 6 runs (170 atoms): 287 to 464 s each on 8 vCPUs (AMD EPYC).", "rough r²SCAN bands, with their saddles and descents, in our DFT code, 39 runs (170 atoms): 140 to 1,730 s each on 8 vCPUs (AMD EPYC).", "r²SCAN saddle search and single point, in our DFT code, 4 runs (170 atoms): 212 to 384 s each on 8 vCPUs (AMD EPYC).", "single points in HSE06, DD-PBE0, HISS, with the search for lower states, in our DFT code, 6 runs (170 atoms): 37 to 76 s each on one H200.", "HSE06 saddle search and single point, in our DFT code, 3 runs (170 atoms): 27 s each on one H200.", "r²SCAN relaxation and single point, in our DFT code, 3 runs (170 atoms): 189 to 212 s each on 8 vCPUs (AMD EPYC).", "HSE06 relaxation and single point, in our DFT code, 3 runs (170 atoms): 22 to 32 s each on one H200.", "the whole cell's rough r²SCAN force constants, by finite differences, in our DFT code, 4 runs (170 atoms): 156 to 198 s each on one H200.", "the whole cell's rough r²SCAN force constants, by finite differences, in our DFT code (170 atoms): 223 s on one H100.", "single points in r²SCAN, HSE06, DD-PBE0, HISS, with the search for lower states, in our DFT code, 2 runs (170 atoms): 51 to 53 s each on one H100."]}